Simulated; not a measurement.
{"formula": "Ba3MnPuS6", "space_group": "R-3c", "property": "plasma frequency and Fermi velocity", "method": {"name": "r²SCAN+rVV10", "program": "The DFT code and BoltzTraP2 26.3.1", "known_error": "In our tests on 28 metals, its plasma frequencies missed the measured ones by 13% in the median and were mostly too high, most of all in the magnets Fe and FeSn, at 1.7 and 2.6 times the measured."}, "notes": ["BoltzTraP2 interpolated the bands from 125 irreducible k-points. The sums over the Fermi surface are at 300 K, without spin–orbit coupling. The plasma frequency is Drude's, unscreened. All electrons are taken to have one mean free path λ, which isn't calculated. Correlations that make electrons heavier are left out.", "In reality an actinide's 5f bands are much changed by spin–orbit coupling and by correlation, which are left out, so these figures are only a rough guide wherever those bands reach the Fermi level.", "These are the figures of the magnetic order that is given, and can change much with that order.", "The remaining notes are on the crystal's structure and ground state.", "A partly filled 5f shell has several states in r²SCAN, and a calculation can end in one that is up to 0.1 eV per atom above the lowest, with another gap and another ranking of the magnetic orders.", "r²SCAN puts the filled 5f levels of plutonium too high and the empty ones too low, which can close a gap, and then makes its magnetic order unreliable.", "The ground state's two gaps alone don't show whether spin–orbit coupling has inverted the bands.", "Without a U, r²SCAN+rVV10 can turn an insulating sulfide or selenide with moments into a metal, as r²SCAN did GaV₄S₈ in our tests, though most such metals had no gap in HSE06 either.", "r²SCAN+rVV10 can give a metal moments that are too large, or that the real one lacks, and can choose the wrong order."], "caution": "The crystal's structure or ground state is in some doubt; see the notes after the results.", "structure": {"cell": {"a": 11.982, "c": 13.685}, "sites": [["Ba", "18e", 0.3791, 0, 0.25], ["Mn", "6b", 0, 0, 0], ["Pu", "6a", 0, 0, 0.25], ["S", "36f", 0.0261, 0.1796, 0.385]], "relaxed_in": "r²SCAN+rVV10", "starting_structure": "a guess, made by putting other elements into another crystal's structure, and relaxing or resizing it with learned potentials"}, "values": {"plasma_frequency_eV": 0.56, "rms_fermi_velocity_1e5_m_per_s": 0.93, "resistivity_times_mean_free_path_1e-16_ohm_m2": 208, "lowest_plasma_frequency_eV": 0.37, "highest_plasma_frequency_eV": 0.81, "resistivity_times_mean_free_path_along_best_axis_1e-16_ohm_m2": 106, "resistivity_times_mean_free_path_along_worst_axis_1e-16_ohm_m2": 398, "spin_polarisation_of_current_percent": 100}, "ground_state": {"method": "r²SCAN+rVV10", "program": "dft", "energy_above_hull_meV_per_atom": 0, "magnetic_order": "ferromagnetic", "kind_of_order_is_decided_in_this_method": false}, "notes_on_the_results": {"notes": ["The plasma frequency is 0.37 eV in the ab plane and 0.81 along c, with a root mean square of 0.56.", "The resistivity times λ is 398 × 10⁻¹⁶ Ω m² in the ab plane and 106 along c, with a harmonic mean of 208.", "The mean plasma frequency is 0.56 eV for the majority spin and 0.00 eV for the minority spin, which add in squares. In these sums the two spins have 0.36 and 0.00 states per eV and atom. With one relaxation time, the current's spin polarisation is 100%, in favour of the majority spin.", "The remaining notes are on the crystal's structure and ground state.", "The ground state's moments on plutonium are the spins alone, without the orbital moments that spin–orbit coupling brings. The real moments on plutonium, and their order, may be quite different, or they may vanish.", "The magnetic order is undecided, since the lowest states are too close to rank with confidence."]}, "run_times": {"this_property": ["r²SCAN+rVV10 single point with band energies, 5 runs (22 atoms, 6×6×6 k-mesh, spin-polarised): from 62 s (bands at 23 k-points) to 12 min (bands at 320 k-points) on 16 vCPUs, summing to 27 min.", "BoltzTraP2, band interpolation and Boltzmann transport, 3 runs (22 atoms, 10 bands): from 3 s (23 irreducible k-points) to 3 s (125 irreducible k-points) on 4 vCPUs (AMD EPYC), summing to 9 s.", "Together these used 7.2 vCPU-hours."]}}